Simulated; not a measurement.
{"property": "nucleation of a metal on a surface: a small cluster, flat against heaped", "metal": "Mo", "atoms": 6, "substrate": "bare RuO₂(110)", "series": ["Mo clusters on bare RuO₂(110), by the number of atoms", "Clusters of 6 atoms on bare RuO₂(110), by the metal", "Clusters of 6 Mo atoms, by the substrate"], "slab": "The slab was cut from the bulk crystal, with 3 trilayers. The lowest is held at the bulk's places. Its cell has 108 atoms. This slab's lowest state is magnetic in r²SCAN+rVV10, and more weakly so in RPBE, which wasn't checked against a measurement.", "method": "Plane-wave PAW DFT, with a dipole correction, a 3×3 k-mesh and 0.15 eV of Gaussian smearing, from which the energies are extrapolated to none. PBEsol (cutoff 510 eV) chose the structures. r²SCAN+rVV10 (570 eV) and RPBE (510 eV) relaxed those again wherever they give a value, with no wider search. All are on r²SCAN+rVV10's lattice. In the DFT code each final energy had a search for lower electronic states with collinear spins, which doesn't try every magnetic order. There is no spin–orbit, zero-point or thermal term, and no vibrations were calculated. The free atom is in each method's lowest state, which needn't be the real atom's.", "search": "The learned potentials PET-MAD-S v1.6.0 and PET-OMat-S v1.0.0 (with D3) and a third one relaxed 578 random, grown and altered starts, some of them as deep as the lone adatom, and any that split or came within 4.3 Å of its periodic image was dropped. PBEsol at 450 eV on a 2×2 k-mesh shifted off Γ began to relax 37 of their low structures, and went on with 13, of which 4 had the full settings. A potential also chose some of the relaxations' steps, but every structure here ends on DFT's own forces (at most 0.06 eV/Å, or 0.08 in the other relaxed methods). In r²SCAN+rVV10 and RPBE the lone adatom is a lower one, at another site or spin than the one that is printed, from a separate search for its diffusion in the same cell. The clusters had no such search, so that is left out of the agreement on the binding's sign.", "definitions": "A cluster is heaped if an atom sits on top of others, or stands over 1.2 Å above one and clearly further from the slab, so an upright one counts. Any other is called flat, and can be tilted, puckered or even three-dimensional. Either may be a saddle. One under which a bond of the slab has parted counts apart, as reacted. Reactions, alloying and defects weren't searched for. But for their difference, the energies are of the lower of flat and heaped, and a positive binding is a gain.", "known_errors": "This method missed our own marks against measurements. In r²SCAN+rVV10, dimers' binding on metals had a median error of 47% (0.09 eV; always guessing the measured median gives 34%), too strong in 6 of 14, with the right sign in 10 of 11 changes over 0.1 eV. Lone atoms' binding, nearly all on metals, had a median error of 26% (0.53 eV; always guessing the measured median gives 15%), too strong in 21 of 26, with the right sign in 48 of 62 changes over 0.1 eV. Whether the flat cluster of six is the lower gave the observed wetting in 50 of 59 pairs, and wrongly said 'wets' in 9 and 'does not wet' in 0, while guessing that metals alone are wetted gets 50. No nitride, silica or passivated face was among these. A search of twice the effort from another seed, on 25 random pairs of this sort, ended over 0.1 eV lower for 8 of 129 structures and as much higher for 1 (by at most 1.2 eV, or 11% of that one's binding against free atoms). It found 6 forms that the first hadn't, and missed 3. With a denser mesh (and a metal one layer thicker) or a wider sheet, the binding per atom of 12 clusters of four against free atoms moved by at most 0.09 eV (2%). Heaped less flat moved by at most 0.11 eV (10% of its mean size), but for one case whose new search missed the lowest heap, by 2.0 eV.", "doubts": ["Some of these results are doubtful; see the notes after them."], "note": "Its flat form's atoms differ in height by 0.9 Å, so that form isn't a level layer.", "energies_eV": {"heaped less flat, for the whole cluster (positive if flat is lower)": {"PBEsol": 0.31, "r²SCAN+rVV10": 0.17, "RPBE": -0.16}, "binding per atom, against lone adatoms": {"PBEsol": 0.82, "r²SCAN+rVV10": 0.61, "RPBE": 0.22}, "binding of the last atom, against a lone adatom": {"PBEsol": 0.25, "r²SCAN+rVV10": -0.11}, "energy per atom over the bulk metal": {"PBEsol": 0.87, "r²SCAN+rVV10": 0.83, "RPBE": 0.95}, "binding per atom, against free atoms": {"PBEsol": 6.25, "r²SCAN+rVV10": 5.15, "RPBE": 4.71}, "binding against two clusters, of 3 and 3 atoms": {"PBEsol": -0.6, "r²SCAN+rVV10": -0.32}}, "agreement_on_the_sign": {"heaped less flat, for the whole cluster (positive if flat is lower)": "the methods disagree"}, "changes_of_form": ["Of the heaped structures that PBEsol followed, 5 reacted with the surface. So the one that is given may be barely stable, or a saddle."], "reacted_over_the_lowest_intact_in_PBEsol_eV": -5.81, "structures_in_PBEsol": {"surface_cell_ang": [[11.25, 0.0], [-4.16, 10.45]], "flat": {"shape": "three-dimensional", "raised_atoms": 0, "distances_between_neighbours_ang": [2.33, 2.33, 2.5, 2.5, 2.77, 2.77, 2.83, 3.12, 3.13], "each_atom's_nearest_in_the_slab_ang": ["O 1.91, O 1.94", "O 1.95", "O 1.95", "O 1.91, O 1.97", "O 1.91, O 1.94", "O 1.91, O 1.97"], "heights_over_the_clean_slab's_highest_atom_but_H_ang": [0.52, 1.26, 1.26, 0.37, 0.52, 0.37], "largest_move_of_a_slab_atom_but_H_ang": 0.51, "bader_charge_e": 4.87, "atoms'_Hirshfeld_moments_muB": [0.0, 0.0, 0.0, 0.0, 0.0, 0.0], "moment_of_the_cell_muB": 4.0, "work_function_eV": 4.05, "binding_within_the_cluster_lifted_off_and_frozen_eV": 15.58, "binding_of_that_frozen_cluster_to_the_slab_eV": 21.89, "distance_to_its_periodic_image_ang": 5.4, "atoms_from_its_middle_ang": ["Mo 2.33 -0.16 -0.20", "Mo 0.47 1.34 0.54", "Mo -0.47 -1.33 0.54", "Mo -1.21 2.69 -0.35", "Mo -2.33 0.16 -0.19", "Mo 1.21 -2.69 -0.35"], "nearest_slab_atoms_ang": ["O -0.74 4.53 -0.38", "O 0.73 -4.53 -0.38", "O 4.09 0.55 -0.42", "O -4.09 -0.55 -0.42", "O -1.99 -0.14 -2.08", "O 1.99 0.14 -2.08", "O 1.64 2.46 -0.54", "O -1.65 -2.46 -0.53", "O 0.64 -1.92 -2.07", "O -0.64 1.92 -2.07", "Ru 2.72 -1.79 -2.02", "Ru -2.72 1.79 -2.02", "Ru 0.52 3.58 -1.88", "Ru -0.52 -3.58 -1.88", "Ru 3.07 1.79 -1.85", "Ru -3.07 -1.78 -1.85", "O 3.26 -3.66 -1.84", "O -3.26 3.66 -1.85", "Ru 0.00 0.00 -1.86", "Ru 2.08 -5.23 -1.80", "O 4.65 -1.65 -1.82", "O -4.65 1.65 -1.82", "O 0.78 -4.42 -3.08", "O -0.79 4.42 -3.08"]}, "heaped": {"shape": "three-dimensional", "raised_atoms": 1, "distances_between_neighbours_ang": [2.43, 2.48, 2.5, 2.59, 2.6, 2.69, 2.77, 2.81, 2.88, 3.0, 3.33], "each_atom's_nearest_in_the_slab_ang": ["O 1.91, O 2.01", "O 1.91, O 1.99", "O 1.95", "O 1.89, O 1.93", "O 1.97, O 2.27", "O 3.85"], "heights_over_the_clean_slab's_highest_atom_but_H_ang": [0.47, 0.55, 0.93, 0.3, 0.91, 2.36], "largest_move_of_a_slab_atom_but_H_ang": 0.44, "bader_charge_e": 4.49, "atoms'_Hirshfeld_moments_muB": [0.0, 0.0, 0.0, 0.0, 0.1, 0.0], "moment_of_the_cell_muB": 3.6, "work_function_eV": 3.9, "binding_within_the_cluster_lifted_off_and_frozen_eV": 16.23, "binding_of_that_frozen_cluster_to_the_slab_eV": 20.93, "distance_to_its_periodic_image_ang": 6.2, "atoms_from_its_middle_ang": ["Mo 0.56 1.16 -0.45", "Mo 0.14 -2.14 -0.37", "Mo 2.45 -0.57 0.01", "Mo -1.86 2.49 -0.62", "Mo -1.78 -0.45 -0.01", "Mo 0.49 -0.48 1.44"], "nearest_slab_atoms_ang": ["O -1.87 4.37 -0.56", "O 1.02 3.00 -0.63", "O -0.08 -4.02 -0.63", "O -1.54 2.16 -2.50", "O 3.34 1.00 -0.72", "O -2.57 -2.10 -0.76", "O -0.28 -1.61 -2.24", "O 1.09 0.44 -2.25", "O -2.91 0.13 -1.88", "Ru -3.56 2.06 -2.11", "O 3.71 -1.40 -1.83", "Ru 1.74 -1.52 -2.09", "Ru -0.94 0.29 -2.20", "Ru -0.36 3.79 -2.09", "Ru 2.26 2.09 -2.08", "Ru -1.44 -3.25 -2.09", "O 2.34 -3.43 -1.99", "O -4.12 3.95 -2.08", "Ru 4.77 0.27 -2.00", "Ru -4.01 -1.50 -2.04", "O 0.96 2.96 -3.29"]}, "reacted": {"shape": "planar", "distances_between_neighbours_ang": [2.75, 2.75, 2.83, 2.84, 2.84, 2.98, 2.98], "each_atom's_nearest_in_the_slab_ang": ["O 1.86, O 1.94", "O 1.95, O 1.95, O 1.96", "O 1.86, O 1.94", "O 1.94, O 1.94, O 1.96", "O 1.89, O 1.93, O 1.95", "O 1.89, O 1.93, O 1.95"], "heights_over_the_clean_slab's_highest_atom_but_H_ang": [0.52, 0.54, 0.52, 0.56, 0.54, 0.54], "slab_bonds_parted": {"O–Ru": 8}, "largest_move_of_a_slab_atom_but_H_ang": 2.43, "bader_charge_e": 7.81, "atoms'_Hirshfeld_moments_muB": [0.0, 0.0, 0.0, 0.0, 0.0, 0.0], "moment_of_the_cell_muB": 4.2, "work_function_eV": 4.79, "distance_to_its_periodic_image_ang": 5.0, "atoms_from_its_middle_ang": ["Mo -3.12 0.45 -0.02", "Mo -0.79 -1.16 0.00", "Mo 1.57 -2.73 -0.02", "Mo 0.80 1.18 0.02", "Mo -1.70 2.80 0.01", "Mo 3.23 -0.54 0.01"], "nearest_slab_atoms_ang": ["O -2.09 -0.42 1.26", "O 0.38 -2.09 1.26", "O -0.44 2.09 1.21", "O 2.11 0.37 1.21", "O 5.13 -0.21 -0.23", "O -2.09 4.68 -0.23", "O 1.87 -2.81 -1.93", "O -3.30 0.69 -1.93", "O -1.93 2.73 -1.93", "O 3.25 -0.78 -1.93", "O 0.68 1.01 -1.93", "O -0.71 -1.04 -1.96", "Ru 1.79 2.64 -1.69", "Ru -1.81 -2.67 -1.69", "Ru 0.75 -4.47 -1.64", "Ru -4.43 -0.96 -1.64", "Ru -0.68 4.31 -1.74", "Ru 4.25 0.96 -1.74", "Ru -1.30 0.84 -1.85", "Ru 1.27 -0.90 -1.85", "Ru 3.86 -2.70 -1.68", "Ru -3.94 2.59 -1.68"]}}, "lone_adatom": {"binding_against_the_free_atom_eV": {"PBEsol": 5.42, "r²SCAN+rVV10": 4.54, "RPBE": 4.49}, "in_PBEsol": {"each_atom's_nearest_in_the_slab_ang": ["O 1.91, O 1.92, O 1.92"], "heights_over_the_clean_slab's_highest_atom_but_H_ang": [0.0], "largest_move_of_a_slab_atom_but_H_ang": 0.43, "bader_charge_e": 1.55, "atoms'_Hirshfeld_moments_muB": [0.5], "moment_of_the_cell_muB": 1.9, "work_function_eV": 5.1}}, "free_atom's_unpaired_electrons": {"PBEsol": 6.0, "r²SCAN+rVV10": 6.0, "RPBE": 6.0}, "bulk_metal_cohesive_energy_eV": {"PBEsol": 7.12, "r²SCAN+rVV10": 5.99, "RPBE": 5.65}, "clean_slab_in_PBEsol": {"work_function_eV": 5.39}, "other_runs": "Those of the lone adatom, the clean slab and the other references are in this pair's record of two atoms, and each smaller cluster's in its own.", "notes_on_the_results": {"doubts": ["Under the lone adatom, the slab's own moment changed by -5 μB in PBEsol.", "With 2 Mo, a flat structure that was about 2.1 eV lower on the rough settings didn't keep that form as it was relaxed further. So the flat one that is left lies high, and the energies that would rest on it are left out.", "With 5 and 6 Mo a learned potential gave a lower structure that came too near its periodic image, such as an endless chain, so a larger cell may hold a lower and longer shape.", "With 1, 2, 3, 4, 5 and 6 Mo a reacted structure lies lower in PBEsol, so the intact ones that the energies use are only metastable.", "The clean slab is magnetic in PBEsol, r²SCAN+rVV10 and RPBE, which may be an artefact, and the energies there include whatever of that magnetism the metal quenches."]}, "run_times": ["relaxations with a learned potential, and not DFT, 5 runs (114 atoms): 2 to 57 s each on one shared H100.", "search for a cluster's structures on the learned potential PET-MAD-S v1.6.0 (114 atoms): 969 s on 8 vCPUs (AMD EPYC).", "search for a cluster's structures on the learned potential PET-OMat-S v1.0.0 (114 atoms): 1,103 s on 8 vCPUs (AMD EPYC).", "PBEsol points of a first look at a cluster, in the DFT code, 12 runs (114 atoms): 150 to 375 s each on 16 vCPUs (AMD EPYC, Intel Xeon).", "PBEsol points of a first look at a cluster (first steps chosen on PET-MAD-S v1.6.0, corrected to them), in the DFT code, 8 runs (114 atoms): 152 to 407 s each on 16 vCPUs (AMD EPYC, Intel Xeon).", "PBEsol points of a first look at a cluster (first steps chosen on PET-OMat-S v1.0.0, corrected to them), in the DFT code, 8 runs (114 atoms): 207 to 298 s each on 16 vCPUs (AMD EPYC, Intel Xeon).", "PBEsol points that relax a cluster, in the DFT code, 6 runs (114 atoms): 330 to 888 s each on 16 vCPUs (AMD EPYC, Intel Xeon).", "PBEsol points that relax a cluster (first steps chosen on PET-OMat-S v1.0.0, corrected to them), in the DFT code, 3 runs (114 atoms): 1,129 to 1,890 s each on 16 vCPUs (AMD EPYC, Intel Xeon).", "PBEsol points that relax a cluster (first steps chosen on PET-MAD-S v1.6.0, corrected to them), in the DFT code (114 atoms): 282 s on 16 vCPUs (Intel Xeon).", "PBEsol points that relax a cluster, with the search for lower states, in the DFT code, 2 runs (114 atoms): 718 to 800 s each on 32 vCPUs (AMD EPYC).", "PBEsol points that relax a cluster, with the search for lower states (first steps chosen on PET-MAD-S v1.6.0, corrected to them), in the DFT code (114 atoms): 1,173 s on 32 vCPUs (AMD EPYC).", "search for a cluster's structures at the lone adatom's depth, on the learned potential PET-MAD-S v1.6.0 (114 atoms): 320 s on 16 vCPUs (Intel Xeon).", "search for a cluster's structures at the lone adatom's depth, on the learned potential PET-OMat-S v1.0.0 (114 atoms): 359 s on 16 vCPUs (AMD EPYC).", "PBEsol points of a first look at a cluster (first steps chosen on PET-MAD-S v1.6.0, corrected to them), in the DFT code, 5 runs (114 atoms): 26 to 39 s each on one H100.", "PBEsol points of a first look at a cluster (first steps chosen on PET-OMat-S v1.0.0, corrected to them), in the DFT code, 4 runs (114 atoms): 32 to 50 s each on one H100.", "PBEsol points that relax a cluster (first steps chosen on PET-MAD-S v1.6.0, corrected to them), in the DFT code, 2 runs (114 atoms): 37 to 69 s each on one H100.", "PBEsol points that relax a cluster (first steps chosen on PET-OMat-S v1.0.0, corrected to them), in the DFT code (114 atoms): 58 s on one H100.", "PBEsol points that relax a cluster, with the search for lower states (first steps chosen on PET-MAD-S v1.6.0, corrected to them), in the DFT code (114 atoms): 75 s on one H100.", "r²SCAN+rVV10 points that relax a cluster, with the search for lower states (first steps chosen on PET-MAD-S v1.6.0, corrected to them), in the DFT code (114 atoms): 82 s on one H100.", "RPBE points that relax a cluster, with the search for lower states (first steps chosen on PET-MAD-S v1.6.0, corrected to them), in the DFT code (114 atoms): 87 s on one H100.", "PBEsol single points of a cluster lifted off its slab, with the search for lower states, in the DFT code (6 atoms): 22 s on one H100.", "r²SCAN+rVV10 points that relax a cluster, with the search for lower states (first steps chosen on PET-MAD-S v1.6.0, corrected to them), in the DFT code (114 atoms): 1,217 s on 32 vCPUs (AMD EPYC).", "RPBE points that relax a cluster, with the search for lower states (first steps chosen on PET-MAD-S v1.6.0, corrected to them), in the DFT code (114 atoms): 1,000 s on 32 vCPUs (AMD EPYC).", "PBEsol single points of a cluster lifted off its slab, with the search for lower states, in the DFT code (6 atoms): 369 s on 8 vCPUs (Intel Xeon)."]}